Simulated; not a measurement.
{"material": "P6₃/mmc Zr₂InN(0001) on Cm AlGa₃N₄(010) [wurtzite (11-20)]", "family": "metals on semiconductors and insulators", "design": {"substrate": "AlGa3N4", "film": "Zr2InN", "fit": 1}, "method": "One abrupt interface between two stoichiometric slabs in vacuum, at 0 K, with the film strained to the substrate. Indices are on the axes of each space group's standard setting. Each crystal was relaxed beforehand in r²SCAN+rVV10 in VASP. The learned potential PET-MAD ranked its faces and endings, and with D3 chose the arrangement, and but for magnetic metals and some other magnets set the film's thinning and inner displacements and each slab's far face, which DFT holds as they are. r²SCAN+rVV10 in our DFT code (PAW, 480 eV, dipole correction) relaxed up to 6 Å on each side of the interface, and the same atoms of each slab alone, for up to three pairs of endings. The values are those of the pair with the highest work of separation less the cost of its two cuts, which is the potential's less what the bare slabs gain in DFT. Band edges are those of the unstrained bulk crystals in HSE06, plus any spin–orbit shift from r²SCAN in VASP, lined up by the atoms' potentials in each slab's middle, and followed to the interface along any field there.", "check_against_measurements": {"summary": "The barriers were compared with published measurements on 249 pairs, whatever face was measured and with a pair's two barriers related by its measured gap, and were 0.45 eV off for electrons and 0.53 for holes (root mean square), with the largest misses on wide gaps. Their differences between two substrates under one metal beat predicting none, though for electrons only narrowly without the gaps of over 5 eV, but those between two metals on one substrate didn't: they were 0.44 eV off against 0.38, though 70% of those measured at 0.2 eV or more had the right sign. The works were compared with those of 62 pairs, mostly from liquid drops on ceramics or glass and then raised by 28% (the median by which the solid metals' calculated surface energies exceed their liquids' measured surface tensions), and were 0.76 J/m² too high on average, most of all on nitrides, SiC and diamond, and their differences were worse than predicting none (1.04 against 0.54 J/m²). The dipole is unchecked. Where two metals' barriers were calculated to differ by 0.65 eV or more, the measured difference was typically a third of that, so a ranking of metals is the calculation's, and may not hold in real contacts. The 25 electron barriers that were calculated at 0.6 eV or less, with 1.5 eV or more for holes, were 0.5 eV too low on average. About a fifth of the library was added after this comparison: most of its magnets, ordered alloys and semimetals, every crystal of over 24 atoms, and those with Pr, Nd or a noble gas. Eleven electron barriers with those metals, seven of them Cr's, were then 0.77 eV off, or 0.43 without Cr on BN, which was 2.2 eV too low. Three more were stopped unfinished.", "properties": {"electron barrier": {"bar": "missed, with an error in a change of substrate of 0.63 eV, against a bar of 0.40 and 1.31 for predicting no change", "least_change_taken_as_resolved": "0.65 eV"}, "hole barrier": {"bar": "missed, with an error in a change of substrate of 0.80 eV, against a bar of 0.40 and 1.71 for predicting no change", "least_change_taken_as_resolved": "0.8 eV"}}, "failed": {"a barrier's change between two metals on one substrate": "an error of 0.44 eV, against a bar of 0.40 and 0.38 for predicting no change", "work of separation": "an error in a change of 1.04 J/m², against a bar of 0.45 and 0.54 for predicting no change"}}, "known_limit": "Against measurements of liquid metals on crystals with a gap, this method's works of separation did worse than predicting no change. They are those of ideal, clean faces, and can be many times the measured ones, above all on diamond, SiC and nitrides. Our DFT code often warns that a k-mesh, which is shifted off Γ, lacks the crystal's symmetry. For 107 bulk crystals with that warning, the HSE06 gaps were within 0.1 eV of VASP's. Its effect on the slabs is untested.", "warnings": ["AlGa₃N₄ is a small ordered cell, which stands for a crystal whose mixed atoms are usually disordered. Its gap and band edges may differ from a random one's by a few tenths of an eV.", "Nothing tests how far the two crystals would react in time, or whether this interface could be grown. Other faces, endings or oxygen contents can give very different values."], "substrate": {"formula": "AlGa3N4", "space_group": "Cm", "lattice_lengths_A": [11.642, 3.161, 5.475], "face": "(010)", "cells_in_the_ending": 1, "outer_planes_before_relaxing": "AlGa₃N₄, AlGa₃N₄ at 1.6 Å", "on_the_relaxed_bare_face": "each element's outermost atom lies at a depth of 0.0 Å for N, 0.2 Å for Ga and 0.3 Å for Al", "hse06_gap_eV": 3.73, "r2scan_rvv10_gap_without_spin_orbit_coupling_eV": 2.87, "spin_orbit_coupling_included": true, "bare_ionisation_energy_eV": 6.68, "bare_electron_affinity_eV": 2.95}, "film": {"formula": "Zr2InN", "space_group": "P6_3/mmc", "lattice_lengths_A": [3.285, 3.285, 14.876], "face": "(0001)", "cells_in_the_ending": 1, "outer_planes_before_relaxing": "Zr, N at 1.3 Å, Zr at 2.5 Å", "on_the_relaxed_bare_face": "each element's outermost atom lies at a depth of 0.0 Å for Zr, 1.2 Å for N and 4.9 Å for In", "note": "The lattice lengths are the unstrained crystal's, and the bare levels the strained film's.", "bare_work_function_eV": 4.58}, "fit": "6 cells of Zr₂InN(0001) on 1 of AlGa₃N₄(010), with [1-100] along [001], in 56.3 Å² and 144 atoms; the film is strained by +4.2% and −3.8% in the plane and −0.1% along its normal", "values": {"electron_barrier_eV": 0.9, "hole_barrier_eV": 2.84, "work_of_separation_J_per_m2": 3.49, "shortest_distance_across_A": 2.3, "interface_dipole_eV": 0.74}, "standard_errors": {}, "definitions": {"electron_barrier_eV": "The substrate's conduction edge less the Fermi level.", "hole_barrier_eV": "The Fermi level less the substrate's valence edge.", "work_of_separation_J_per_m2": "The energy to part the interface into two relaxed slabs, with the film still strained.", "shortest_distance_across_A": "The shortest distance between an atom of the substrate and one of the film.", "interface_dipole_eV": "How far joining raises the film's levels against the substrate's, from where a common vacuum level puts them."}, "search": ["the learned potential PET-MAD, with D3's dispersion, relaxed 32 placings of 2 pairs of endings, and has a work of separation of 3.46 J/m² for this one", "AlGa₃N₄ ends, before relaxing and in one cell of its face, in AlGa₃N₄, AlGa₃N₄ at 1.6 Å", "Zr₂InN ends, before relaxing and in one cell of its face, in Zr, N at 1.3 Å, Zr at 2.5 Å", "AlGa₃N₄'s indices are on its ordered cell's axes, and its (010) is the (11-20) face of its parent wurtzite"], "other_endings": [], "bonding": "shortest distance across 2.30 Å (Zr–N, the film's atom first); contacts within 1.17 times their covalent radii and 0.7 Å of both atoms' shortest: Zr–N 14.2 per nm² at 2.30–2.60 Å, Zr–Ga 16.0 per nm² at 2.65–3.01 Å, Zr–Al 5.3 per nm² at 2.78–2.95 Å", "structure": {"cell_A": [[5.475, 0.0, 0.0], [0.001, 10.274, 0.0], [0.0, 0.0, 46.08]], "symbols": "Ga Ga Ga Al N N N N Ga Ga Ga Al N N N N Ga Ga Ga Al N N N N Ga Ga Ga Al N N N N Ga Ga Ga Al N N N N Ga Ga Ga Al N N N N Ga Ga Ga Al N N N N Ga Ga Ga Al N N N N Ga Ga Ga Al N N N N Ga Ga Ga Al N N N N Ga Ga Ga Al N N N N Ga Ga Ga Al N N N N In Zr N Zr In Zr N Zr In Zr N Zr In Zr N Zr In Zr N Zr In Zr N Zr In Zr N Zr In Zr N Zr In Zr N Zr In Zr N Zr In Zr N Zr In Zr N Zr", "substrate_atoms": 96, "positions_from_the_learned_potential_A": [[2.54, 5.03, 7.37], [1.08, 2.45, 7.39], [2.56, 10.17, 7.38], [1.09, 7.61, 7.41], [2.76, 3.22, 7.23], [0.88, 0.65, 7.13], [2.71, 8.36, 7.18], [0.9, 5.85, 7.17], [5.45, 0.0, 8.69], [3.67, 7.72, 8.7], [5.46, 5.15, 8.69], [3.66, 2.59, 8.73], [0.04, 8.32, 8.76], [3.65, 5.78, 8.74], [5.44, 3.2, 8.74], [3.65, 0.69, 8.73], [2.73, 5.14, 10.34], [0.92, 2.58, 10.35], [2.74, 0.01, 10.35], [0.92, 7.72, 10.35], [2.78, 3.17, 10.33], [0.9, 0.63, 10.31], [2.71, 8.34, 10.33], [0.91, 5.81, 10.32], [5.48, 10.27, 11.91], [3.65, 7.72, 11.91], [0.01, 5.16, 11.91], [3.65, 2.59, 11.91], [0.04, 8.31, 11.91], [3.65, 5.77, 11.91], [5.44, 3.21, 11.91], [3.66, 0.69, 11.91], [2.74, 5.14, 13.49], [0.91, 2.58, 13.49], [2.75, 0.02, 13.49], [0.92, 7.72, 13.49], [2.78, 3.17, 13.49], [0.91, 0.64, 13.49], [2.7, 8.34, 13.49], [0.92, 5.83, 13.49], [5.48, 10.27, 15.07], [3.65, 7.72, 15.07], [0.01, 5.16, 15.07], [3.65, 2.59, 15.07], [0.04, 8.31, 15.07], [3.65, 5.77, 15.07], [5.44, 3.21, 15.07], [3.66, 0.69, 15.07], [2.74, 5.14, 16.65], [0.91, 2.58, 16.65], [2.75, 0.02, 16.65], [0.92, 7.72, 16.65], [2.78, 3.17, 16.65], [0.91, 0.64, 16.65], [2.7, 8.34, 16.65], [0.92, 5.83, 16.65], [5.48, 10.27, 18.23], [3.65, 7.72, 18.23], [0.01, 5.16, 18.23], [3.65, 2.59, 18.23], [0.04, 8.31, 18.23], [3.65, 5.77, 18.23], [5.44, 3.21, 18.23], [3.66, 0.69, 18.23], [2.75, 5.14, 19.82], [0.93, 2.6, 19.82], [2.74, 0.02, 19.81], [0.91, 7.71, 19.75], [2.8, 3.18, 19.83], [0.91, 0.66, 19.81], [2.68, 8.35, 19.79], [0.93, 5.8, 19.82], [5.45, 0.02, 21.35], [3.64, 7.71, 21.33], [0.02, 5.12, 21.38], [3.68, 2.59, 21.38], [5.45, 8.35, 21.24], [3.68, 5.77, 21.44], [0.01, 3.17, 21.51], [3.64, 0.7, 21.44], [2.79, 5.13, 23.03], [0.97, 2.55, 23.12], [2.73, 0.07, 23.02], [0.86, 7.74, 22.72], [2.83, 3.17, 22.98], [0.87, 0.59, 22.97], [2.59, 8.41, 22.84], [1.01, 5.87, 22.85], [0.23, 9.96, 24.52], [3.3, 7.82, 24.48], [0.17, 6.02, 24.53], [3.85, 2.57, 24.41], [5.25, 8.07, 24.23], [3.6, 5.69, 24.73], [0.19, 2.82, 24.97], [3.34, 0.79, 24.9], [0.38, 2.8, 38.95], [4.98, 4.53, 36.46], [4.07, 2.82, 35.24], [0.42, 2.82, 33.97], [5.05, 4.53, 31.51], [0.38, 2.83, 29.07], [3.97, 2.81, 27.85], [4.86, 4.45, 26.51], [0.38, 6.23, 38.95], [4.98, 7.95, 36.46], [4.07, 6.24, 35.24], [0.42, 6.24, 33.97], [5.05, 7.96, 31.51], [0.41, 6.21, 29.03], [4.1, 6.27, 27.79], [5.11, 8.01, 26.52], [3.12, 4.52, 38.95], [2.25, 6.24, 36.46], [1.34, 4.53, 35.24], [3.16, 4.53, 33.97], [2.32, 6.24, 31.51], [3.11, 4.51, 29.04], [1.26, 4.51, 27.75], [2.3, 6.2, 26.53], [0.38, 9.65, 38.95], [4.98, 1.11, 36.46], [4.07, 9.67, 35.24], [0.42, 9.67, 33.97], [5.05, 1.11, 31.51], [0.44, 9.67, 29.07], [4.1, 9.64, 27.84], [4.92, 1.14, 26.63], [3.12, 7.94, 38.95], [2.25, 9.67, 36.46], [1.34, 7.96, 35.24], [3.16, 7.96, 33.97], [2.32, 9.67, 31.51], [3.17, 7.94, 29.05], [1.38, 7.95, 27.81], [2.34, 9.74, 26.54], [3.12, 1.09, 38.95], [2.25, 2.82, 36.46], [1.34, 1.11, 35.24], [3.16, 1.11, 33.97], [2.32, 2.82, 31.51], [3.13, 1.11, 29.08], [1.31, 1.09, 27.82], [2.03, 2.78, 26.56]], "relaxed_positions_A": [[2.54, 5.03, 7.37], [1.08, 2.45, 7.39], [2.56, 10.17, 7.38], [1.09, 7.61, 7.41], [2.76, 3.22, 7.23], [0.88, 0.65, 7.13], [2.71, 8.36, 7.18], [0.9, 5.85, 7.17], [5.45, 0.0, 8.69], [3.67, 7.72, 8.7], [5.46, 5.15, 8.69], [3.66, 2.59, 8.73], [0.04, 8.32, 8.76], [3.65, 5.78, 8.74], [5.44, 3.2, 8.74], [3.65, 0.69, 8.73], [2.73, 5.14, 10.34], [0.92, 2.58, 10.35], [2.74, 0.01, 10.35], [0.92, 7.72, 10.35], [2.78, 3.17, 10.33], [0.9, 0.63, 10.31], [2.71, 8.34, 10.33], [0.91, 5.81, 10.32], [5.48, 10.27, 11.91], [3.65, 7.72, 11.91], [0.01, 5.16, 11.91], [3.65, 2.59, 11.91], [0.04, 8.31, 11.91], [3.65, 5.77, 11.91], [5.44, 3.21, 11.91], [3.66, 0.69, 11.91], [2.74, 5.14, 13.49], [0.91, 2.58, 13.49], [2.75, 0.02, 13.49], [0.92, 7.72, 13.49], [2.78, 3.17, 13.49], [0.91, 0.64, 13.49], [2.7, 8.34, 13.49], [0.92, 5.83, 13.49], [5.48, 10.27, 15.07], [3.65, 7.72, 15.07], [0.01, 5.16, 15.07], [3.65, 2.59, 15.07], [0.04, 8.31, 15.07], [3.65, 5.77, 15.07], [5.44, 3.21, 15.07], [3.66, 0.69, 15.07], [2.74, 5.14, 16.65], [0.91, 2.58, 16.65], [2.75, 0.02, 16.65], [0.92, 7.72, 16.65], [2.78, 3.17, 16.65], [0.91, 0.64, 16.65], [2.7, 8.34, 16.65], [0.92, 5.83, 16.65], [5.48, 10.27, 18.23], [3.65, 7.72, 18.23], [0.01, 5.16, 18.23], [3.65, 2.59, 18.23], [0.04, 8.31, 18.23], [3.65, 5.77, 18.23], [5.44, 3.21, 18.23], [3.66, 0.69, 18.23], [2.75, 5.14, 19.83], [0.92, 2.59, 19.84], [2.75, 0.02, 19.82], [0.91, 7.71, 19.77], [2.79, 3.18, 19.82], [0.92, 0.66, 19.8], [2.69, 8.34, 19.78], [0.92, 5.8, 19.81], [5.48, 0.03, 21.36], [3.63, 7.71, 21.35], [0.02, 5.12, 21.4], [3.68, 2.58, 21.39], [5.45, 8.35, 21.26], [3.67, 5.76, 21.43], [0.01, 3.18, 21.5], [3.66, 0.69, 21.41], [2.78, 5.12, 23.06], [0.95, 2.55, 23.17], [2.77, 0.04, 23.01], [0.85, 7.76, 22.76], [2.82, 3.16, 22.97], [0.92, 0.6, 22.96], [2.6, 8.39, 22.83], [0.99, 5.87, 22.88], [0.11, 10.04, 24.51], [3.28, 7.79, 24.5], [0.14, 6.02, 24.57], [3.78, 2.55, 24.48], [5.24, 8.1, 24.27], [3.59, 5.73, 24.72], [0.17, 2.88, 24.99], [3.66, 0.6, 24.69], [0.36, 2.83, 38.99], [4.96, 4.56, 36.5], [4.05, 2.85, 35.28], [0.39, 2.85, 34.01], [5.03, 4.56, 31.54], [0.36, 2.86, 29.13], [3.95, 2.85, 27.94], [4.78, 4.44, 26.52], [0.36, 6.25, 38.99], [4.96, 7.98, 36.5], [4.05, 6.27, 35.28], [0.39, 6.27, 34.01], [5.03, 7.98, 31.54], [0.39, 6.25, 29.06], [4.09, 6.32, 27.8], [5.08, 8.02, 26.57], [3.09, 4.54, 38.99], [2.22, 6.27, 36.5], [1.31, 4.56, 35.28], [3.13, 4.56, 34.01], [2.29, 6.27, 31.54], [3.11, 4.57, 29.08], [1.2, 4.57, 27.8], [2.26, 6.22, 26.59], [0.36, 9.68, 38.99], [4.96, 1.13, 36.5], [4.05, 9.7, 35.28], [0.39, 9.7, 34.01], [5.03, 1.13, 31.54], [0.42, 9.7, 29.07], [4.08, 9.65, 27.84], [4.87, 1.19, 26.65], [3.09, 7.97, 38.99], [2.22, 9.69, 36.5], [1.31, 7.98, 35.28], [3.13, 7.98, 34.01], [2.29, 9.7, 31.54], [3.15, 7.99, 29.07], [1.36, 7.98, 27.83], [2.28, 9.73, 26.57], [3.09, 1.12, 38.99], [2.22, 2.84, 36.5], [1.31, 1.13, 35.28], [3.13, 1.13, 34.01], [2.29, 2.85, 31.54], [3.11, 1.12, 29.1], [1.26, 1.14, 27.85], [2.0, 2.87, 26.67]], "largest_force_eV_per_A": 0.037}, "run_times": ["structure search with the learned potential PET-MAD and D3 (144 atoms): 319 s on 16 vCPUs (AMD EPYC).", "r²SCAN+rVV10 potentials and edges of a bulk crystal in our DFT code (8 atoms): 8 s on 16 vCPUs (Intel Xeon).", "HSE06 band edges of a bulk crystal in our DFT code (8 atoms): 14 s on 16 vCPUs (Intel Xeon).", "r²SCAN+rVV10 relaxation of a slab in our DFT code, 3 runs (48 to 144 atoms): 52 to 484 s each on 16 vCPUs (AMD EPYC, Intel Xeon).", "r²SCAN+rVV10 single point of a slab in our DFT code, 3 runs (48 to 144 atoms): 63 to 289 s each on 16 vCPUs (AMD EPYC, Intel Xeon)."]}